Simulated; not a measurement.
{"formula": "Sc7CCl12", "space_group": "R3", "property": "Bader charges", "method": {"name": "r²SCAN, with Bader's analysis of the density", "program": "our DFT code", "known_error": "In our tests on over 100 crystals, our DFT code's and VASP's mean charges of an element differed by 0.01 e in the median, and by about 0.3 e at most, in perchlorates, where our DFT code's match a calculation with all the electrons."}, "notes": ["Sites are numbered by element in the order of the structure's list, and are given only where an element's atoms differ by 0.05 e or more.", "A Bader charge is not an oxidation state: in a salt it's usually smaller, and in an alloy it also counts how the atoms share the space.", "Our own script averages the atoms' charges, and gives any maximum of the density on a bond between two like atoms of a non-metal or metalloid to those atoms.", "Electrons between the atoms, as in an electride, count as an atom's unless the density has a maximum there.", "The remaining notes are on the crystal's structure and ground state.", "Without a U, r²SCAN can turn an insulating oxide or halide with moments into a metal.", "r²SCAN can give a metal moments that are too large, or that the real one lacks, and can choose the wrong order."], "caution": "The crystal's structure or ground state is in some doubt; see the notes after the results.", "values": {"mean_charges_e": {"Sc": 1.69, "C": -2.52, "Cl": -0.77}, "charges_of_unlike_sites_e": {"Sc1": 1.74, "Sc2": 1.65, "Sc3": 1.71}, "mean_basin_volumes_Å3": {"Sc": 10.8, "C": 18.9, "Cl": 28.0}}, "structure": {"cell": {"a": 13.012, "c": 8.823}, "sites": [["Sc", "3a", 0, 0, 0], ["Sc", "9b", 0.0427, 0.1568, 0.3278], ["Sc", "9b", 0.1617, 0.1176, 0.6206], ["C", "3a", 0, 0, 0.4815], ["Cl", "9b", 0.0245, 0.5843, 0.1394], ["Cl", "9b", 0.0484, 0.1728, 0.8127], ["Cl", "9b", 0.1043, 0.3583, 0.1484], ["Cl", "9b", 0.1856, 0.1336, 0.1446]], "relaxed_in": "r²SCAN", "starting_structure": "a guess, made by putting other elements into another crystal's structure, and relaxing or resizing it with learned potentials"}, "ground_state": {"method": "r²SCAN", "program": "our DFT code", "energy_above_hull_meV_per_atom": 0, "magnetic_order": "ferrimagnetic", "kind_of_order_is_decided_in_this_method": false}, "notes_on_the_results": {"notes": ["The remaining notes are on the crystal's structure and ground state.", "The magnetic order is undecided, since the lowest states are too close to rank with confidence.", "The Sc ions lie on a symmetry axis and, by a rough count from the net moment, may have their d level partly filled. Uniform strains that split it led to no clearly lower state, but no run started from a Jahn–Teller distortion that alternates from ion to ion. So r²SCAN could have missed a gap that needs such a distortion, or an order of the orbitals or charges."]}, "run_times": {"this_property": ["Our DFT code, r²SCAN single point with Bader charges (20 atoms, 256 k-points, spin-polarised): 79 s on 16 vCPUs (AMD EPYC)."]}}